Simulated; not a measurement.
{"material": "Fdd2 Ag₂O₃(110) on P-62m CaAgAs(10-10)", "family": "junctions of semiconductors and insulators", "design": {"substrate": "CaAgAs", "film": "Ag2O3", "fit": 1}, "method": "One abrupt interface between two stoichiometric slabs in vacuum, at 0 K, with the film strained to the substrate. Indices are on the axes of each space group's standard setting. Each crystal was relaxed beforehand in r²SCAN+rVV10 in VASP. The learned potential PET-MAD ranked its faces and endings, and with D3 chose the arrangement, and but for magnetic metals and some other magnets set the film's thinning and inner displacements and each slab's far face, which DFT holds as they are. r²SCAN+rVV10 in our DFT code (PAW, 480 eV, dipole correction) relaxed up to 6 Å on each side of the interface, and the same atoms of each slab alone, for up to three pairs of endings. The values are those of the pair with the highest work of separation less the cost of its two cuts, which is the potential's less what the bare slabs gain in DFT. Band edges are those of the unstrained bulk crystals in HSE06, plus any spin–orbit shift, lined up by the atoms' potentials in each slab's middle, and followed to the interface along any field there. The spin–orbit shifts of CaAgAs are HSE06's own, on that build. They're how far the whole zone's edges move, against the mean potential, when the coupling is turned on. The spin–orbit shifts of Ag₂O₃ are from r²SCAN in VASP.", "check_against_measurements": {"summary": "The valence offsets were compared with published measurements on 103 pairs, whatever face was measured, and the conduction offsets on 40, many of them derived from measured gaps. They were 0.91 and 0.93 eV off (root mean square). Half of the valence offsets were within 0.38 eV, but 19 missed by over 1 eV, and the worst by 3.9 eV. Sorted afterwards, those with a face that is said to be made neutral by a partly filled plane, or with a warning of a field, did no better than predicting no change, and those with a gap of over 6 eV were about 1.2 eV off. The work and the dipole are unchecked. About a fifth of the library was added after this comparison: most of its magnets, ordered alloys and semimetals, every crystal of over 24 atoms, and those with Pr, Nd or a noble gas.", "properties": {"valence offset": {"bar": "missed, with a mean error in a change of 0.92 eV, against a bar of 0.35 and 1.76 for predicting no change", "least_change_taken_as_resolved": "0.95 eV"}, "conduction offset": {"bar": "missed, with a mean error in a change of 0.70 eV, against a bar of 0.35 and 1.42 for predicting no change", "least_change_taken_as_resolved": "0.95 eV"}}}, "known_limit": "Our DFT code often warns that a k-mesh, which is shifted off Γ, lacks the crystal's symmetry. For 107 bulk crystals with that warning, the HSE06 gaps were within 0.1 eV of VASP's. Its effect on the slabs is untested.", "warnings": ["Nothing tests how far the two crystals would react in time, or whether this interface could be grown. Other faces, endings or oxygen contents can give very different values."], "caution": "Some of these results are doubtful; see the notes after them.", "substrate": {"formula": "CaAgAs", "space_group": "P-62m", "lattice_lengths_A": [7.18, 7.18, 4.264], "face": "(10-10)", "cells_in_the_ending": 1, "outer_planes_before_relaxing": "CaAgAs, Ag at 1.6 Å, As at 2.1 Å, Ca at 2.6 Å", "on_the_relaxed_bare_face": "each element's outermost atom lies at a depth of 0.0 Å for As, 0.1 Å for Ca and 0.3 Å for Ag", "hse06_gap_eV": 0.06, "r2scan_rvv10_gap_without_spin_orbit_coupling_eV": 0.1, "spin_orbit_coupling_included": true, "bare_ionisation_energy_eV": 3.33, "bare_electron_affinity_eV": 3.27}, "film": {"formula": "Ag2O3", "space_group": "Fdd2", "lattice_lengths_A": [10.478, 12.9, 3.621], "face": "(110)", "cells_in_the_ending": 1, "outer_planes_before_relaxing": "O, Ag at 0.7 Å, AgO₂ at 1.4 Å, AgO₂ at 2.7 Å (the cut goes through a plane of O₂, and leaves it partly filled, with O)", "on_the_relaxed_bare_face": "each element's outermost atom lies at a depth of 0.0 Å for O and 0.8 Å for Ag", "note": "The lattice lengths are the unstrained crystal's, and the bare levels the strained film's.", "hse06_gap_eV": 1.67, "r2scan_rvv10_gap_without_spin_orbit_coupling_eV": 0.71, "spin_orbit_coupling_included": true, "bare_ionisation_energy_eV": 7.94, "bare_electron_affinity_eV": 6.26}, "fit": "2 cells of Ag₂O₃(110) on 2 of CaAgAs(10-10), with [001] along [1-210], in 61.2 Å² and 192 atoms; the film is strained by +2.6% and −0.9% in the plane and −1.0% along its normal", "values": {"valence_offset_eV": -1.87, "conduction_offset_eV": -0.26, "work_of_separation_J_per_m2": 4.01, "shortest_distance_across_A": 1.75, "interface_dipole_eV": 2.74, "alignment": "a broken gap (type III), with the lower conduction edge in Ag₂O₃ and the higher valence edge in CaAgAs"}, "standard_errors": {"valence_offset_eV": 0.2, "conduction_offset_eV": 0.2, "interface_dipole_eV": 0.2}, "definitions": {"valence_offset_eV": "The film's valence edge less the substrate's.", "conduction_offset_eV": "The film's conduction edge less the substrate's.", "work_of_separation_J_per_m2": "The energy to part the interface into two relaxed slabs, with the film still strained.", "shortest_distance_across_A": "The shortest distance between an atom of the substrate and one of the film.", "interface_dipole_eV": "How far joining raises the film's levels against the substrate's, from where a common vacuum level puts them.", "standard_errors": "Rough allowances for tied endings, a field in a slab, charge in r²SCAN's bands or a semimetal's gap on the k-mesh. They aren't statistical, and leave out the method's own error."}, "search": ["the learned potential PET-MAD, with D3's dispersion, relaxed 48 placings of 3 pairs of endings, and has a work of separation of 4.21 J/m² for this one", "CaAgAs ends, before relaxing and in one cell of its face, in CaAgAs, Ag at 1.6 Å, As at 2.1 Å, Ca at 2.6 Å", "Ag₂O₃ ends, before relaxing and in one cell of its face, in O, Ag at 0.7 Å, AgO₂ at 1.4 Å, AgO₂ at 2.7 Å (the cut goes through a plane of O₂, and leaves it partly filled, with O)"], "other_endings": ["in the same DFT with CaAgAs ending in Ca, As at 0.5 Å, Ag at 1.0 Å, CaAgAs at 2.6 Å, which ranks 0.42 J/m² behind: valence offset −1.50 eV, conduction offset +0.11 eV, dipole +3.84 eV and work of separation 3.59 J/m², with a bare ionisation energy of 2.60 eV for CaAgAs and O–As nearest across (its joined cell's furthest atom, of Ag, moved 3.52 Å; less sure, for a field in a slab, charge in r²SCAN's own bands, states deep in a bare slab's gap, a rearranged joined cell and the start of a reaction or of mixing)", "in the same DFT with CaAgAs ending in Ag, As at 0.5 Å, Ca at 1.0 Å, Ca at 2.1 Å, which ranks 0.42 J/m² behind: valence offset −1.87 eV, conduction offset −0.25 eV, dipole +2.40 eV and work of separation 3.59 J/m², with a bare ionisation energy of 3.73 eV for CaAgAs and O–As nearest across (its joined cell's furthest atom, of Ca, moved 1.77 Å; less sure, for a field in a slab, charge in r²SCAN's own bands, states deep in a bare slab's gap, a rearranged joined cell and the start of a reaction or of mixing)"], "bonding": "shortest distance across 1.75 Å (O–As, the film's atom first); contacts within 1.17 times their covalent radii and 0.7 Å of both atoms' shortest: O–As 3.3 per nm² at 1.75–1.77 Å, O–Ag 4.9 per nm² at 2.17–2.46 Å, O–Ca 13.1 per nm² at 2.19–2.39 Å, Ag–As 3.3 per nm² at 2.44–2.80 Å, Ag–Ag 3.3 per nm² at 2.80–2.88 Å", "structure": {"cell_A": [[0.0, 7.18, 0.0], [-8.528, 0.0, 0.0], [0.0, 0.0, 64.0]], "symbols": "Ag As Ca Ca As Ag Ca Ag As Ag As Ca Ca As Ag Ca Ag As Ag As Ca Ca As Ag Ca Ag As Ag As Ca Ca As Ag Ca Ag As Ag As Ca Ca As Ag Ca Ag As Ag As Ca Ca As Ag Ca Ag As Ag As Ca Ca As Ag Ca Ag As Ag As Ca Ca As Ag Ca Ag As O Ag O Ag O O Ag O Ag O O Ag O Ag O O Ag O Ag O O Ag O Ag O O Ag O Ag O O Ag O Ag O O Ag O Ag O O Ag O Ag O O Ag O Ag O O Ag O Ag O O Ag O Ag O O Ag O Ag O O Ag O Ag O O Ag O Ag O O Ag O Ag O O Ag O Ag O O Ag O Ag O O Ag O Ag O O Ag O Ag O O Ag O Ag O O Ag O Ag O O Ag O Ag O O Ag O Ag O", "substrate_atoms": 72, "positions_from_the_learned_potential_A": [[-2.14, 1.23, 7.66], [-2.13, 3.75, 7.89], [-4.26, 5.64, 8.26], [-4.27, 2.27, 9.49], [-2.13, 7.16, 9.93], [-2.14, 4.5, 10.49], [-4.26, 6.58, 11.99], [-2.13, 1.82, 12.01], [-4.26, 3.61, 12.07], [-2.13, 4.49, 13.54], [-2.13, 0.0, 14.06], [-4.26, 2.1, 14.56], [-4.26, 5.69, 15.63], [-2.13, 3.59, 16.13], [-2.13, 0.9, 16.66], [-4.26, 2.97, 18.21], [-2.13, 5.39, 18.21], [-4.26, 7.18, 18.21], [-2.13, 0.9, 19.76], [-2.13, 3.59, 20.28], [-4.26, 5.69, 20.78], [-4.26, 2.1, 21.85], [-2.13, 7.18, 22.35], [-2.13, 4.49, 22.87], [-4.26, 6.56, 24.43], [-2.13, 1.8, 24.43], [-4.26, 3.59, 24.43], [-2.13, 4.49, 25.98], [-2.09, 7.12, 26.4], [-4.36, 2.11, 26.95], [-4.2, 5.64, 28.05], [-2.25, 3.47, 28.3], [-2.29, 0.87, 28.79], [-1.9, 3.04, 31.09], [-2.11, 6.22, 30.9], [-4.18, 0.43, 30.52], [-6.4, 1.23, 7.66], [-6.39, 3.75, 7.89], [-8.53, 5.64, 8.26], [-0.0, 2.27, 9.49], [-6.4, 7.16, 9.93], [-6.4, 4.5, 10.49], [-0.0, 6.58, 11.99], [-6.4, 1.82, 12.01], [-0.0, 3.61, 12.07], [-6.4, 4.49, 13.54], [-6.4, 0.0, 14.06], [0.0, 2.1, 14.56], [0.0, 5.69, 15.63], [-6.4, 3.59, 16.13], [-6.4, 0.9, 16.66], [0.0, 2.97, 18.21], [-6.4, 5.39, 18.21], [0.0, 7.18, 18.21], [-6.4, 0.9, 19.76], [-6.4, 3.59, 20.28], [0.0, 5.69, 20.78], [0.0, 2.1, 21.85], [-6.4, 7.18, 22.35], [-6.4, 4.49, 22.87], [0.0, 6.56, 24.43], [-6.4, 1.8, 24.43], [0.0, 3.59, 24.43], [-6.4, 4.49, 25.98], [-6.44, 7.16, 26.5], [-8.5, 2.13, 27.04], [-0.15, 5.4, 28.78], [-6.36, 3.65, 28.58], [-6.29, 1.02, 29.03], [-7.44, 3.5, 31.96], [-6.01, 5.67, 30.39], [-7.94, 0.45, 31.94], [-2.5, 0.04, 56.34], [-2.72, 5.43, 55.58], [-8.32, 5.45, 54.85], [-6.36, 5.71, 54.53], [-4.43, 6.35, 54.61], [-2.35, 4.54, 53.67], [-0.39, 4.1, 53.51], [-6.92, 0.21, 53.31], [-3.66, 6.82, 52.81], [-5.06, 5.64, 52.07], [-0.8, 6.43, 52.04], [-6.42, 6.9, 51.4], [-3.16, 0.18, 50.89], [-1.18, 4.15, 50.62], [-7.72, 4.66, 50.59], [-5.76, 6.46, 49.54], [-3.76, 5.97, 49.5], [-1.78, 5.58, 49.27], [-7.02, 5.05, 48.74], [-8.41, 0.26, 48.04], [-4.14, 4.69, 48.05], [-1.27, 5.1, 47.37], [-6.56, 5.57, 46.84], [-4.57, 5.94, 46.6], [-2.58, 6.46, 46.57], [-0.62, 4.67, 45.51], [-7.15, 4.18, 45.47], [-5.17, 0.19, 45.25], [-1.88, 6.85, 44.72], [-3.27, 5.65, 44.02], [-7.53, 6.49, 44.03], [-4.66, 6.89, 43.35], [-1.42, 0.19, 42.82], [-7.96, 4.15, 42.57], [-5.97, 4.66, 42.54], [-4.01, 6.46, 41.48], [-2.01, 5.97, 41.44], [-0.03, 5.58, 41.22], [-5.27, 5.05, 40.69], [-6.66, 0.26, 39.99], [-2.39, 4.69, 40.0], [-8.05, 5.1, 39.32], [-4.81, 5.57, 38.79], [-2.82, 5.94, 38.54], [-0.84, 6.46, 38.51], [-7.39, 4.65, 37.47], [-5.4, 4.16, 37.44], [-3.41, 0.19, 37.21], [-0.13, 6.8, 36.67], [-1.56, 5.62, 35.99], [-5.83, 6.41, 36.09], [-2.96, 6.89, 35.31], [-8.09, 7.0, 34.69], [-6.08, 4.09, 34.49], [-4.16, 4.6, 34.5], [-2.32, 6.55, 33.34], [-0.84, 5.06, 33.8], [-6.17, 5.13, 32.68], [-4.21, 5.86, 32.72], [-0.49, 4.79, 30.89], [-2.5, 3.63, 56.34], [-2.72, 1.84, 55.58], [-8.32, 1.86, 54.85], [-6.36, 2.12, 54.53], [-4.43, 2.76, 54.61], [-2.35, 0.95, 53.67], [-0.39, 0.51, 53.51], [-6.92, 3.8, 53.31], [-3.66, 3.23, 52.81], [-5.06, 2.05, 52.07], [-0.8, 2.84, 52.04], [-6.42, 3.31, 51.4], [-3.16, 3.77, 50.89], [-1.18, 0.56, 50.62], [-7.72, 1.07, 50.59], [-5.76, 2.87, 49.54], [-3.76, 2.38, 49.5], [-1.78, 1.98, 49.27], [-7.02, 1.46, 48.74], [-8.41, 3.85, 48.04], [-4.14, 1.1, 48.05], [-1.27, 1.51, 47.37], [-6.56, 1.98, 46.84], [-4.57, 2.35, 46.6], [-2.58, 2.87, 46.57], [-0.62, 1.08, 45.51], [-7.15, 0.59, 45.47], [-5.17, 3.78, 45.25], [-1.88, 3.26, 44.72], [-3.27, 2.05, 44.02], [-7.53, 2.9, 44.03], [-4.66, 3.3, 43.35], [-1.42, 3.78, 42.82], [-7.96, 0.56, 42.57], [-5.97, 1.07, 42.54], [-4.01, 2.87, 41.48], [-2.01, 2.38, 41.44], [-0.03, 1.98, 41.22], [-5.27, 1.46, 40.69], [-6.66, 3.85, 39.99], [-2.39, 1.1, 40.0], [-8.05, 1.51, 39.32], [-4.81, 1.98, 38.79], [-2.82, 2.35, 38.54], [-0.84, 2.87, 38.51], [-7.4, 1.04, 37.46], [-5.4, 0.56, 37.47], [-3.41, 3.73, 37.14], [-0.07, 3.24, 36.6], [-1.47, 2.01, 35.9], [-5.93, 2.9, 36.04], [-2.88, 3.28, 35.23], [-8.02, 3.58, 34.46], [-6.18, 0.41, 34.57], [-4.29, 1.06, 34.66], [-2.2, 2.93, 33.27], [-0.81, 1.33, 33.87], [-6.66, 1.39, 32.71], [-4.06, 1.7, 32.6], [-0.02, 1.68, 30.85]], "relaxed_positions_A": [[-2.14, 1.23, 7.66], [-2.13, 3.75, 7.89], [-4.26, 5.64, 8.26], [-4.27, 2.27, 9.49], [-2.13, 7.16, 9.93], [-2.14, 4.5, 10.49], [-4.26, 6.58, 11.99], [-2.13, 1.82, 12.01], [-4.26, 3.61, 12.07], [-2.13, 4.49, 13.54], [-2.13, 0.0, 14.06], [-4.26, 2.1, 14.56], [-4.26, 5.69, 15.63], [-2.13, 3.59, 16.13], [-2.13, 0.9, 16.66], [-4.26, 2.97, 18.21], [-2.13, 5.39, 18.21], [-4.26, 7.18, 18.21], [-2.13, 0.9, 19.76], [-2.13, 3.59, 20.28], [-4.26, 5.69, 20.78], [-4.26, 2.1, 21.85], [-2.13, 7.18, 22.35], [-2.13, 4.49, 22.87], [-4.26, 6.56, 24.43], [-2.13, 1.8, 24.43], [-4.26, 3.59, 24.43], [-2.13, 4.49, 25.98], [-2.08, 7.12, 26.43], [-4.35, 2.11, 26.94], [-4.17, 5.63, 28.02], [-2.25, 3.46, 28.34], [-2.31, 0.88, 28.83], [-1.88, 3.06, 31.13], [-2.15, 6.21, 30.91], [-4.2, 0.51, 30.6], [-6.4, 1.23, 7.66], [-6.39, 3.75, 7.89], [-8.53, 5.64, 8.26], [-0.0, 2.27, 9.49], [-6.4, 7.16, 9.93], [-6.4, 4.5, 10.49], [-0.0, 6.58, 11.99], [-6.4, 1.82, 12.01], [-0.0, 3.61, 12.07], [-6.4, 4.49, 13.54], [-6.4, 0.0, 14.06], [0.0, 2.1, 14.56], [0.0, 5.69, 15.63], [-6.4, 3.59, 16.13], [-6.4, 0.9, 16.66], [0.0, 2.97, 18.21], [-6.4, 5.39, 18.21], [0.0, 7.18, 18.21], [-6.4, 0.9, 19.76], [-6.4, 3.59, 20.28], [0.0, 5.69, 20.78], [0.0, 2.1, 21.85], [-6.4, 7.18, 22.35], [-6.4, 4.49, 22.87], [0.0, 6.56, 24.43], [-6.4, 1.8, 24.43], [0.0, 3.59, 24.43], [-6.4, 4.49, 25.98], [-6.44, 7.15, 26.53], [-8.5, 2.12, 27.04], [-0.15, 5.4, 28.8], [-6.34, 3.64, 28.64], [-6.27, 1.0, 29.04], [-7.36, 3.51, 31.8], [-5.89, 5.64, 30.37], [-7.99, 0.48, 32.02], [-2.48, 0.03, 56.36], [-2.71, 5.43, 55.6], [-8.3, 5.44, 54.87], [-6.34, 5.71, 54.56], [-4.41, 6.35, 54.63], [-2.34, 4.53, 53.7], [-0.37, 4.1, 53.53], [-6.9, 0.2, 53.34], [-3.64, 6.81, 52.84], [-5.05, 5.63, 52.09], [-0.79, 6.42, 52.07], [-6.41, 6.89, 51.43], [-3.14, 0.17, 50.91], [-1.16, 4.14, 50.65], [-7.71, 4.65, 50.62], [-5.74, 6.46, 49.56], [-3.74, 5.96, 49.52], [-1.76, 5.57, 49.3], [-7.01, 5.05, 48.77], [-8.4, 0.25, 48.07], [-4.13, 4.69, 48.08], [-1.25, 5.09, 47.4], [-6.54, 5.57, 46.87], [-4.55, 5.93, 46.62], [-2.57, 6.45, 46.59], [-0.61, 4.66, 45.54], [-7.13, 4.17, 45.49], [-5.15, 0.18, 45.27], [-1.87, 6.84, 44.74], [-3.26, 5.64, 44.04], [-7.52, 6.48, 44.05], [-4.64, 6.89, 43.37], [-1.4, 0.18, 42.84], [-7.94, 4.14, 42.59], [-5.96, 4.65, 42.56], [-4.0, 6.46, 41.51], [-1.99, 5.96, 41.47], [-0.02, 5.57, 41.24], [-5.26, 5.05, 40.71], [-6.65, 0.25, 40.01], [-2.38, 4.69, 40.02], [-8.03, 5.09, 39.34], [-4.79, 5.57, 38.81], [-2.8, 5.93, 38.57], [-0.82, 6.45, 38.54], [-7.37, 4.65, 37.49], [-5.38, 4.16, 37.46], [-3.4, 0.16, 37.23], [-0.15, 6.82, 36.69], [-1.55, 5.64, 35.95], [-5.81, 6.44, 36.1], [-2.98, 6.88, 35.31], [-8.1, 7.01, 34.74], [-6.11, 4.08, 34.53], [-4.19, 4.56, 34.48], [-2.37, 6.56, 33.34], [-0.81, 5.07, 33.75], [-6.22, 5.14, 32.72], [-4.25, 5.87, 32.73], [-0.5, 4.81, 30.92], [-2.48, 3.62, 56.36], [-2.71, 1.84, 55.6], [-8.3, 1.85, 54.87], [-6.34, 2.12, 54.56], [-4.41, 2.76, 54.63], [-2.34, 0.94, 53.7], [-0.37, 0.51, 53.53], [-6.9, 3.79, 53.34], [-3.64, 3.22, 52.84], [-5.05, 2.04, 52.09], [-0.79, 2.83, 52.07], [-6.41, 3.3, 51.43], [-3.14, 3.76, 50.91], [-1.16, 0.55, 50.65], [-7.71, 1.06, 50.62], [-5.74, 2.86, 49.56], [-3.74, 2.37, 49.52], [-1.76, 1.98, 49.3], [-7.01, 1.46, 48.77], [-8.4, 3.84, 48.07], [-4.13, 1.1, 48.08], [-1.25, 1.5, 47.4], [-6.54, 1.98, 46.87], [-4.55, 2.34, 46.62], [-2.57, 2.86, 46.59], [-0.61, 1.07, 45.54], [-7.13, 0.58, 45.49], [-5.15, 3.77, 45.27], [-1.87, 3.25, 44.74], [-3.26, 2.05, 44.04], [-7.52, 2.89, 44.05], [-4.64, 3.3, 43.37], [-1.4, 3.77, 42.84], [-7.94, 0.55, 42.59], [-5.96, 1.06, 42.56], [-4.0, 2.86, 41.51], [-1.99, 2.37, 41.47], [-0.02, 1.98, 41.24], [-5.26, 1.46, 40.71], [-6.65, 3.84, 40.01], [-2.38, 1.1, 40.02], [-8.03, 1.5, 39.34], [-4.79, 1.98, 38.81], [-2.8, 2.34, 38.57], [-0.82, 2.86, 38.54], [-7.39, 1.02, 37.49], [-5.38, 0.56, 37.48], [-3.4, 3.72, 37.17], [-0.09, 3.27, 36.65], [-1.48, 2.05, 35.94], [-5.89, 2.9, 36.07], [-2.88, 3.3, 35.26], [-8.05, 3.62, 34.61], [-6.21, 0.44, 34.6], [-4.32, 1.05, 34.68], [-2.18, 2.93, 33.33], [-0.8, 1.35, 33.94], [-6.71, 1.45, 32.77], [-4.06, 1.83, 32.66], [-0.03, 1.67, 30.87]], "largest_force_eV_per_A": 0.036}, "notes_on_the_results": {"warnings": ["The slab of Ag₂O₃ carries a field, by which its levels are put 0.40 eV lower at the interface than in its middle. The values are less sure for that.", "Alone, the slab of Ag₂O₃ has states deep in its gap, as a face that isn't fully reconstructed does. Its bare levels, the dipole and the work may therefore be far from a real surface's, and so may the line-up where the crystals hardly bond.", "In r²SCAN's narrower gaps the two crystals' bands overlap, so charge that passes between them may make the offsets too small.", "The joined cell has rearranged, moving an atom of Ca in CaAgAs by 2.4 Å and an atom of O in Ag₂O₃ by 1.4 Å, and another search could end elsewhere.", "The crystals have begun to react or mix, and the values include that. These atoms have lost at least half of their shortest bonds to their own crystal, and are bonded to the other: 1 Ca of CaAgAs (from Ag to O), 1 O of Ag₂O₃ (from Ag to Ag) and 2 O of Ag₂O₃ (from Ag to As).", "The comparison with measurements had no search of the whole zone, and took every spin–orbit shift from r²SCAN, so it doesn't test how the edges of CaAgAs are found here."]}, "run_times": ["structure search with the learned potential PET-MAD and D3 (192 atoms): 587 s on 16 vCPUs (AMD EPYC).", "r²SCAN+rVV10 potentials and edges of a bulk crystal in our DFT code, 2 runs (9 to 10 atoms): 6 to 10 s each on 16 vCPUs (AMD EPYC, Intel Xeon).", "HSE06 band edges of a bulk crystal in our DFT code, 2 runs (9 to 10 atoms): 12 to 29 s each on 16 vCPUs (AMD EPYC, Intel Xeon).", "r²SCAN+rVV10 relaxation of a slab in our DFT code, 7 runs (72 to 192 atoms): 43 to 752 s each on 16 vCPUs (AMD EPYC, Intel Xeon).", "r²SCAN+rVV10 single point of a slab in our DFT code, 3 runs (192 atoms): 329 to 602 s each on 60 vCPUs (Intel Xeon).", "r²SCAN+rVV10 single point of a slab in our DFT code, 4 runs (72 to 120 atoms): 72 to 176 s each on 16 vCPUs (AMD EPYC).", "HSE06 band edges of CaAgAs, at listed points and over the zone, in our DFT code (9 atoms): 65 s on 16 vCPUs (Intel Xeon).", "HSE06 band edges of CaAgAs over the zone, without and with spin–orbit coupling, each started from r²SCAN, in our DFT code (9 atoms): 1,268 s on 16 vCPUs (Intel Xeon).", "HSE06 band edges of Ag₂O₃, at listed points and over the zone, in our DFT code (10 atoms): 22 s on 16 vCPUs (AMD EPYC)."]}